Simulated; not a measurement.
{"material": "amorphous Si₈₈Ti₇Y₅ oxide", "family": "silicate, aluminate and oxynitride glasses", "design": {"Al": 0, "Mg": 0, "Sr": 0, "La": 0, "Y": 5, "Sc": 0, "Ta": 0, "Ti": 7, "nitrogen": 0}, "nominal_atomic_percent": {"Si": 29.58, "Ti": 2.35, "Y": 1.68, "O": 66.39}, "method": "One small cell of this glass, which a learned potential quenched from the melt. r²SCAN in the DFT code relaxed the atoms without spin, in a cell whose volume the potential had set, and HSE06 was run on the result. A gap lies between a cell's highest filled and lowest empty levels at Γ, so tail and defect states count. The formation energy is from the elements' crystals and O₂ and N₂ molecules, with no correction. The quench is many orders of magnitude faster than any real melt's, and the glass has no hydrogen or pores, so a deposited film may be denser or lighter. This composition may crystallise or unmix when it is really melted.", "check_against_measurements": "None of these values has been checked against measurements.", "atoms_in_the_cell": {"O": 53, "Si": 23, "Ti": 2, "Y": 2}, "shows_crystalline_order": false, "formation_energy_ev_per_atom": -2.959, "r2scan_gap_ev": 2.695, "hse06_gap_ev": 4.019, "relaxation": {"converged": true, "steps": 8, "energy_change_ev": -0.122, "largest_force_left_ev_per_angstrom": 0.054}, "structure_from_the_learned_potential": {"cubic_cell_side_angstrom": 10.704, "positions_angstrom": {"O": [[4.183, 5.695, 8.333], [10.019, 1.558, 9.486], [1.336, 5.852, 2.37], [4.917, 0.981, 10.249], [9.838, 5.472, 9.226], [4.277, 9.48, 4.254], [1.113, 7.6, 4.707], [4.435, 10.205, 6.834], [2.333, 0.685, 10.238], [9.98, 3.08, 5.046], [6.875, 9.837, 3.024], [5.219, 5.159, 6.057], [3.824, 5.127, 3.547], [0.778, 1.192, 1.736], [10.46, 7.447, 1.241], [9.089, 0.307, 2.168], [6.498, 9.629, 5.889], [1.18, 4.763, 5.23], [10.559, 6.448, 6.769], [8.838, 2.973, 7.531], [7.834, 7.227, 2.19], [9.416, 8.697, 4.808], [3.419, 7.68, 9.931], [5.993, 3.752, 4.003], [9.669, 0.827, 6.348], [3.397, 7.011, 6.094], [7.322, 1.466, 9.038], [7.107, 0.107, 0.537], [3.61, 7.202, 1.827], [9.712, 5.0, 1.251], [6.952, 1.72, 2.73], [10.002, 6.069, 3.84], [1.637, 6.066, 8.74], [3.901, 9.632, 0.845], [5.627, 7.652, 7.38], [3.371, 1.248, 1.882], [0.479, 9.517, 2.928], [6.256, 9.849, 8.775], [1.694, 2.467, 3.839], [10.569, 7.935, 9.194], [5.277, 1.213, 4.788], [8.38, 8.403, 10.604], [5.777, 6.634, 4.09], [0.923, 10.651, 7.908], [3.276, 5.221, 0.022], [2.203, 3.511, 1.57], [5.816, 7.813, 0.434], [10.637, 9.842, 0.326], [7.581, 2.152, 5.323], [0.966, 10.177, 5.352], [8.462, 3.516, 10.144], [1.284, 2.067, 6.294], [7.611, 5.931, 10.614]], "Si": [[3.102, 6.153, 9.426], [10.587, 10.579, 1.889], [0.912, 3.142, 5.089], [7.452, 0.291, 2.113], [9.979, 8.306, 10.672], [0.328, 6.179, 5.186], [0.221, 9.025, 4.482], [10.441, 6.104, 2.213], [8.985, 2.278, 6.063], [2.033, 2.101, 2.293], [0.577, 0.582, 6.453], [3.675, 0.476, 0.467], [4.221, 8.069, 0.597], [5.706, 9.28, 7.358], [4.602, 6.408, 6.943], [5.063, 10.389, 5.283], [6.434, 2.205, 4.188], [0.119, 6.482, 8.415], [5.249, 5.13, 4.414], [6.389, 0.409, 9.831], [8.655, 2.374, 9.042], [7.351, 7.35, 0.683], [8.93, 5.0, 10.507]], "Ti": [[2.909, 5.185, 1.834], [0.691, 0.407, 9.605]], "Y": [[7.447, 8.145, 4.078], [3.454, 7.565, 4.045]]}}, "structure_relaxed_by_dft": {"cubic_cell_side_angstrom": 10.704, "positions_angstrom": {"O": [[4.167, 5.68, 8.313], [10.037, 1.563, 9.479], [1.331, 5.858, 2.361], [4.919, 1.027, 10.269], [9.852, 5.505, 9.245], [4.255, 9.525, 4.256], [1.12, 7.598, 4.7], [4.402, 10.215, 6.844], [2.343, 0.69, 10.234], [9.981, 3.097, 5.066], [6.84, 9.806, 3.021], [5.219, 5.152, 6.05], [3.815, 5.105, 3.531], [0.739, 1.21, 1.691], [10.458, 7.431, 1.23], [9.07, 0.25, 2.182], [6.462, 9.619, 5.897], [1.198, 4.757, 5.229], [10.562, 6.441, 6.759], [8.842, 2.959, 7.532], [7.871, 7.207, 2.211], [9.425, 8.716, 4.792], [3.476, 7.691, 9.898], [5.991, 3.756, 4.007], [9.692, 0.825, 6.336], [3.405, 7.018, 6.066], [7.347, 1.434, 9.054], [7.075, 0.096, 0.556], [3.648, 7.19, 1.807], [9.724, 4.98, 1.25], [6.945, 1.697, 2.751], [10.015, 6.051, 3.842], [1.645, 6.116, 8.721], [3.942, 9.634, 0.81], [5.583, 7.659, 7.384], [3.337, 1.208, 1.89], [0.516, 9.549, 2.951], [6.194, 9.855, 8.794], [1.644, 2.448, 3.808], [10.573, 7.959, 9.183], [5.273, 1.232, 4.814], [8.39, 8.403, 10.625], [5.729, 6.652, 4.092], [0.949, 10.684, 7.93], [3.226, 5.254, 0.018], [2.241, 3.496, 1.547], [5.85, 7.82, 0.455], [10.645, 9.838, 0.322], [7.593, 2.136, 5.324], [0.994, 10.154, 5.392], [8.476, 3.509, 10.145], [1.302, 2.063, 6.273], [7.623, 5.928, 10.627]], "Si": [[3.114, 6.173, 9.413], [10.574, 10.576, 1.895], [0.908, 3.14, 5.077], [7.425, 0.263, 2.134], [9.985, 8.302, 10.667], [0.348, 6.175, 5.178], [0.229, 9.025, 4.497], [10.433, 6.091, 2.208], [8.989, 2.269, 6.061], [2.011, 2.1, 2.261], [0.592, 0.589, 6.459], [3.682, 0.477, 0.466], [4.252, 8.059, 0.585], [5.663, 9.279, 7.363], [4.584, 6.395, 6.923], [5.041, 10.406, 5.307], [6.428, 2.211, 4.204], [0.124, 6.498, 8.408], [5.228, 5.136, 4.408], [6.372, 0.406, 9.843], [8.661, 2.366, 9.036], [7.372, 7.343, 0.71], [8.934, 5.001, 10.508]], "Ti": [[2.911, 5.192, 1.822], [0.697, 0.409, 9.624]], "Y": [[7.431, 8.128, 4.104], [3.481, 7.602, 4.029]]}}, "run_times": ["a learned potential's quench at 7 K/ps in LAMMPS, 4 melts to a run, 4 runs (399 to 401 atoms): 3,579 to 3,643 s each on 4 vCPUs (AMD EPYC).", "a learned potential's quench of 6 small cells in LAMMPS (80 atoms): 177 s on 4 vCPUs (AMD EPYC).", "r²SCAN relaxation, 6 runs (80 atoms): 39 to 77 s each on 16 vCPUs (AMD EPYC, Intel Xeon).", "r²SCAN single point, 6 runs (80 atoms): 6 to 13 s each on 16 vCPUs (AMD EPYC, Intel Xeon).", "HSE06 single point, 6 runs (80 atoms): 13 to 30 s each on 16 vCPUs (AMD EPYC, Intel Xeon)."]}